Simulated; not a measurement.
{"reaction": "HfF4 + SiH2I2 → HfF3I + SiH2FI", "what": "Exchange of ligands in the gas: F on Hf changes places with I on the Si of SiH2I2.", "about": "One reaction of two uncharged molecules in the gas. The first is a precursor for atomic layer or chemical vapour deposition, a fragment of one or the product of its earlier exchanges, and the other a co-reactant, etchant, by-product or radical that it may meet. Such reactions run where doses overlap, and are only analogues of those on a surface. The reaction was listed by rule, so the same pair may react faster in another way, and its molecules may never have been made. Each is taken as a monomer, though some, such as BH3 and many of Al's, dimerise. Formulas show which atoms are joined, and no multiple bonds.", "method": {"program": "PySCF 2.15.1, in Gaussian basis sets with density fitting. Elements beyond Kr have scalar-relativistic core potentials, and lighter ones no relativity.", "search": "The learned potential OrbMol-v2 searched each molecule's shapes, conformers and spins. It sought the path from random guesses with the bonds half made, and by drawing the free molecules together, and followed each saddle down on both sides. Isomers of one complex are taken to interconvert freely.", "structures": "The lowest few forms of each molecule and the lowest path's saddles were relaxed in ωB97X-D3(BJ), in def2-TZVP with def2-SVP on C and H. So were that path's intermediates, and the reactants' complex and the deepest one where the potential binds them by over 34 kJ/mol, in one whole spin. That functional also gave the harmonic vibrations (by finite differences), the dipoles, the Mayer bond orders and the Hirshfeld charges, whose free atoms are spherical, spin-restricted Hartree–Fock ones.", "energies": "Single points on those structures in def2-TZVPD, with no counterpoise correction. ωB97M-V is the main method, and each molecule has the spin that is lowest in it. Open shells are unrestricted, and so is a singlet saddle, pair's complex or molecule with a partly filled d shell, where ωB97X-D3(BJ) finds that lower. Those states were tested for stability only in that functional, from which the others start. The d⁰ molecules of Cr, Ru and Os were tested too, unless a doubt says otherwise, but are taken as open shells only where all four functionals prefer that by 8 kJ/mol or more, since exact exchange favours it. Other singlet molecules are restricted and untested. r²SCAN has no exact exchange, and usually puts barriers too low. Spin–orbit coupling is left out, but for the levels of free O, OH and halogen atoms, which are from separate first-order PBE0 runs in our DFT code.", "CCSD(T)": "On restricted Hartree–Fock orbitals with a frozen core, in def2-TZVPP, plus MP2's change on going to def2-QZVPP. It isn't extrapolated to a complete basis. Transition metals' outer s and p shells, and the d shells of Ga to Br and In to I, are correlated in these valence bases with no counterpoise correction, which overbinds their saddles and complexes (by up to 26 kJ/mol, or 39%, in a few tests in MP2).", "thermal_terms": "Ideal gases at 1 bar, of rigid rotors with unscaled harmonic vibrations, each in one conformer. The entropy of modes under about 100 cm⁻¹ is damped by Grimme's formula. All the methods share these terms.", "rates": "Transition-state theory from the free reactants over each saddle, with Eckart's tunnelling. That is in series with their meeting, as hard spheres 5 Å across, and with the products' parting, by detailed balance with such a meeting (or for a single product, with its falling apart at kT/h). They're forward rates, in the limit of high pressure, with any complex in a steady state. An error of 10 kJ/mol changes one eightfold at 300 °C. The shared entropies' error can be tenfold too, and isn't in the spread."}, "known_errors": ["Against measurements on small molecules, ωB97M-V missed three of our five marks. Its reaction enthalpies are off by 7 kJ/mol on average (8%) in 27 cases with no transition metal, which passed, and by 20 (24%) in 14 with one, which missed. Its 16 rates of abstraction are off threefold on average, which passed. Its 12 other rates are off twentyfold, and their changes between like cases by 106%, which missed. The worst are its only two of transition metals: Ti(NMe2)4 with NH3 is ten million times too slow, for no known reason, and Fe(CO)4 with H2, which changes spin, 20,000 times too fast. Its 20 activation energies are off by 7 kJ/mol (42%), which missed. In that order CCSD(T), which lacks that Ti case, is off by 6%, 16%, elevenfold, eightfold and 21%. Four more cases have no calculated rate. Nearly all the rates are of silanes and germanes, and none is of Mo, W, Ru, Rh or Ir, nor of an exchange between centres, a silylation, an addition to an oxo or a transfer of O.", "In 47 random cases with a rate, most of them small, a separate search from other random starts gave one over ten times higher in 1 (2%), by 300,000 times, and over ten times lower in 2.", "DFT refines only the potential's lowest saddle for a stage, unless that fails. "], "molecules": {"HfF4": {"spin": "singlet", "reacting_bonds": ["Hf–F 1.90 Å, order 0.98"], "charges_e": ["Hf +1.07"], "dipole_D": 0.01, "symmetry_number": 12}, "SiH2I2": {"spin": "singlet", "reacting_bonds": ["Si–I 2.41 Å, order 1.18"], "charges_e": ["Si +0.24"], "dipole_D": 0.84, "symmetry_number": 2}, "HfF3I": {"spin": "singlet", "reacting_bonds": ["Hf–I 2.67 Å, order 1.11"], "charges_e": ["Hf +0.89"], "dipole_D": 0.33, "symmetry_number": 3}, "SiH2FI": {"spin": "singlet", "reacting_bonds": ["Si–F 1.60 Å, order 1.11"], "charges_e": ["Si +0.39"], "dipole_D": 1.24, "symmetry_number": 1}}, "reaction_enthalpy_at_298_K_kJ_mol": {"ωB97M-V": -16.6, "PW6B95-D3(BJ)": -15.4, "PBE0-D3(BJ)": -10.6, "r²SCAN-D4": -16.3, "CCSD(T)": -18.6, "range": "8.0 kJ/mol, 52% of their mean size", "signs": "agree"}, "of_which_zero_point_kJ_mol": 1.9, "reaction_entropy_at_298_K_J_mol_K": 16.2, "ωB97M-V_reaction_free_energy_at_1_bar_kJ_mol": {"100 °C": -22.5, "200 °C": -24.0, "300 °C": -25.4, "400 °C": -26.7}, "paths": [{"whole_spin": "singlet", "tries": 192, "path": "The lowest found. A lower one may exist.", "stages": [{"saddle_between": "the reactants' complex and the products' complex, by descents in DFT", "imaginary_mode_cm-1": "135i", "enthalpy_over_the_free_reactants_at_298_K_kJ_mol": {"ωB97M-V": 31.0, "PW6B95-D3(BJ)": 27.2, "PBE0-D3(BJ)": 34.3, "r²SCAN-D4": 31.3, "CCSD(T)": 32.9, "range": "7.1 kJ/mol, 23% of their mean size", "signs": "agree"}, "of_which_zero_point_kJ_mol": 3.5, "entropy_at_298_K_J_mol_K": -160.9, "parting": ["Hf–F 2.17 Å, order 0.36", "Si–I 2.75 Å, order 0.61"], "forming": ["Hf–I 2.81 Å, order 0.68", "Si–F 1.80 Å, order 0.60"], "charge_on_the_first_reactants_atoms_e": -0.09, "structure_Å": "Hf 0.00 0.00 0.00; F -0.61 1.52 1.43; F -1.75 0.04 -0.72; F 0.20 -1.22 1.44; F 0.96 -0.88 -1.38; I 1.18 5.28 1.66; Si 0.21 3.03 1.98; H -1.13 3.50 2.37; H 1.04 2.39 3.02; I 1.70 2.23 -0.20"}], "lowest_complexes_found": [{"what": "the products' complex", "enthalpy_over_the_free_reactants_at_298_K_kJ_mol": {"ωB97M-V": -53.4, "PW6B95-D3(BJ)": -51.8, "PBE0-D3(BJ)": -41.4, "r²SCAN-D4": -49.2, "range": "12.0 kJ/mol, 25% of their mean size", "signs": "agree"}, "entropy_at_298_K_J_mol_K": -145.8, "parting": ["Hf–F 2.39 Å, order 0.18", "Si–I 3.90 Å, order 0.00"], "forming": ["Hf–I 2.70 Å, order 1.03", "Si–F 1.65 Å, order 0.88"], "charge_on_the_first_reactants_atoms_e": -0.12}]}], "rates": {"°C": [100, 200, 300, 400], "log10_rate_constant_cm3_per_molecule_and_s": {"ωB97M-V": [-19.3, -18.3, -17.6, -17.1], "PW6B95-D3(BJ)": [-18.7, -17.8, -17.3, -16.8], "PBE0-D3(BJ)": [-19.7, -18.6, -17.9, -17.4], "r²SCAN-D4": [-19.3, -18.3, -17.6, -17.1], "CCSD(T)": [-19.5, -18.5, -17.8, -17.3], "range": [1.0, 0.8, 0.6, 0.6]}, "ωB97M-V_log10_chance_per_collision": [-9.5, -8.6, -8.0, -7.5], "ωB97M-V_limited_at_300_°C_by": "a saddle", "ωB97M-V_tunnelling_factor_at_the_highest_saddle": [1.0, 1.0, 1.0, 1.0]}, "run_times": ["search over shapes, conformers and spins, with the learned potential OrbMol-v2, 4 runs (5 atoms): 8 to 20 s each on 4 vCPUs (AMD EPYC, Intel Xeon).", "ωB97X-D3(BJ) relaxations and vibrations, and single points in four functionals, in PySCF, 2 runs (5 atoms): 80 to 246 s each on 8 vCPUs (AMD EPYC).", "ωB97X-D3(BJ) relaxations and vibrations, and single points in four functionals, in PySCF, 2 runs (5 atoms): 83 to 118 s each on 4 vCPUs (AMD EPYC, Intel Xeon).", "search for a reaction's path, with the learned potential OrbMol-v2, 2 runs (10 atoms): 207 to 288 s each on 16 vCPUs (AMD EPYC).", "ωB97X-D3(BJ) saddle search and vibrations, and single points in four functionals, in PySCF (10 atoms): 1,678 s on 16 vCPUs (AMD EPYC).", "ωB97X-D3(BJ) relaxation of a complex, its vibrations, and single points in four functionals, in PySCF (10 atoms): 601 s on 16 vCPUs (AMD EPYC).", "CCSD(T) in a triple-zeta basis, and MP2 in that and a quadruple-zeta one, in PySCF (10 atoms): 3,282 s on 32 vCPUs (AMD EPYC).", "CCSD(T) in a triple-zeta basis, and MP2 in that and a quadruple-zeta one, in PySCF, 3 runs (5 atoms): 122 to 326 s each on 8 vCPUs (AMD EPYC, Intel Xeon).", "CCSD(T) in a triple-zeta basis, and MP2 in that and a quadruple-zeta one, in PySCF (5 atoms): 98 s on 4 vCPUs (AMD EPYC)."]}